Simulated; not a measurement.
{"series": "Paramagnetic pairs with Hf on a site of Al in θ-Al₂O₃, at the charge 0", "what_changes": "its partner (a small v is a vacancy)", "about": "These values are gathered from the members' own records, and the series may have further members that aren't given here. A pair of members is compared in the methods that have both. The methods disagree on it if two put it in opposite orders, each by more than any stated margin, and it's otherwise too close to tell if one is within that margin. Signs are counted likewise. A percentage is null where the mean size is within the margin. Agreement between methods doesn't show that they're right.", "quantities": [{"quantity": "the principal hyperfine coupling of ²⁷Al, for the shell and along the axis where it's largest in HSE06, in MHz", "methods_and_checks": ["These are calculated by DFT in VASP, in HSE06, a dielectric-dependent PBE0, r²SCAN and PBEsol, all at HSE06's static structure, with no spin–orbit coupling. Even in the hybrids, a small isotropic part can be off by tens of per cent or more for that reason, as each record's tests on radicals show. Each cell has one k-point. For the same spin density a coupling goes as 1/S. Against measured couplings, HSE06's median error in size was 7% for nuclei other than transition-metal guests' own, which passed our check, and 39% for those, which missed it: d³ and d⁵ ions were too small, and the d⁷ and d⁸ ions of Co, Ni and Cu too large."], "members": [{"member": "Ga_Al, S = 1/2", "note": "on site 1 of Al's 2 kinds (4 O at a mean 1.77 Å in the crystal) and site 2 of Al's 2 kinds (6 O at a mean 1.93 Å in the crystal); never the lowest charge", "HSE06": 68.4, "DD-PBE0": 64.8, "r²SCAN": 69.7, "PBEsol": 82.8}, {"member": "v_Al, S = 1", "note": "on site 1 of Al's 2 kinds (4 O at a mean 1.77 Å in the crystal) and site 1 of Al's 2 kinds (4 O at a mean 1.77 Å in the crystal); another state is close", "HSE06": -14.4, "DD-PBE0": -15.0, "r²SCAN": -14.2, "PBEsol": -12.0}, {"member": "v_O, S = 1/2", "note": "on site 2 of Al's 2 kinds (6 O at a mean 1.93 Å in the crystal) and site 3 of O's 3 kinds (3 Al at a mean 1.79 Å in the crystal)", "HSE06": 233.0, "DD-PBE0": 231.0, "r²SCAN": 237.0, "PBEsol": 247.0}], "agreement": {"margin": 1.0, "all methods": {"on_each_member's_sign": {"agree": 3, "disagree": 0}, "on_each_pair's_order": {"agree": 3, "disagree": 0}}, "DD-PBE0 against HSE06": {"on_each_member's_sign": {"agree": 3, "disagree": 0}, "on_each_pair's_order": {"agree": 3, "disagree": 0}, "mean_difference": -2.07, "mean_absolute_difference_as_percent_of_the_mean_size": 2.0, "mean_absolute_difference_in_changes_between_members_as_percent_of_their_mean_size": 1.2}, "r²SCAN against HSE06": {"on_each_member's_sign": {"agree": 3, "disagree": 0}, "on_each_pair's_order": {"agree": 3, "disagree": 0}, "mean_difference": 1.83, "mean_absolute_difference_as_percent_of_the_mean_size": 1.7, "mean_absolute_difference_in_changes_between_members_as_percent_of_their_mean_size": 1.5}, "PBEsol against HSE06": {"on_each_member's_sign": {"agree": 3, "disagree": 0}, "on_each_pair's_order": {"agree": 3, "disagree": 0}, "mean_difference": 10.3, "mean_absolute_difference_as_percent_of_the_mean_size": 9.8, "mean_absolute_difference_in_changes_between_members_as_percent_of_their_mean_size": 4.9}}}, {"quantity": "the principal hyperfine coupling of ¹⁷O, for the shell and along the axis where it's largest in HSE06, in MHz", "methods_and_checks": ["These are calculated by DFT in VASP, in HSE06, a dielectric-dependent PBE0, r²SCAN and PBEsol, all at HSE06's static structure, with no spin–orbit coupling. Even in the hybrids, a small isotropic part can be off by tens of per cent or more for that reason, as each record's tests on radicals show. Each cell has one k-point. For the same spin density a coupling goes as 1/S. Against measured couplings, HSE06's median error in size was 7% for nuclei other than transition-metal guests' own, which passed our check, and 39% for those, which missed it: d³ and d⁵ ions were too small, and the d⁷ and d⁸ ions of Co, Ni and Cu too large."], "members": [{"member": "Ga_Al, S = 1/2", "note": "on site 1 of Al's 2 kinds (4 O at a mean 1.77 Å in the crystal) and site 2 of Al's 2 kinds (6 O at a mean 1.93 Å in the crystal); never the lowest charge", "HSE06": -177.0, "DD-PBE0": -177.0, "r²SCAN": -184.0, "PBEsol": -178.0}, {"member": "v_Al, S = 1", "note": "on site 1 of Al's 2 kinds (4 O at a mean 1.77 Å in the crystal) and site 1 of Al's 2 kinds (4 O at a mean 1.77 Å in the crystal); another state is close", "HSE06": -154.0, "DD-PBE0": -161.0, "r²SCAN": -169.0, "PBEsol": -112.0}, {"member": "v_O, S = 1/2", "note": "on site 2 of Al's 2 kinds (6 O at a mean 1.93 Å in the crystal) and site 3 of O's 3 kinds (3 Al at a mean 1.79 Å in the crystal)", "HSE06": -46.0, "DD-PBE0": -46.1, "r²SCAN": -49.8, "PBEsol": -45.7}], "agreement": {"margin": 1.0, "all methods": {"on_each_member's_sign": {"agree": 3, "disagree": 0}, "on_each_pair's_order": {"agree": 3, "disagree": 0}}, "DD-PBE0 against HSE06": {"on_each_member's_sign": {"agree": 3, "disagree": 0}, "on_each_pair's_order": {"agree": 3, "disagree": 0}, "mean_difference": -2.37, "mean_absolute_difference_as_percent_of_the_mean_size": 1.9, "mean_absolute_difference_in_changes_between_members_as_percent_of_their_mean_size": 5.3}, "r²SCAN against HSE06": {"on_each_member's_sign": {"agree": 3, "disagree": 0}, "on_each_pair's_order": {"agree": 3, "disagree": 0}, "mean_difference": -8.6, "mean_absolute_difference_as_percent_of_the_mean_size": 6.8, "mean_absolute_difference_in_changes_between_members_as_percent_of_their_mean_size": 8.5}, "PBEsol against HSE06": {"on_each_member's_sign": {"agree": 3, "disagree": 0}, "on_each_pair's_order": {"agree": 3, "disagree": 0}, "mean_difference": 13.8, "mean_absolute_difference_as_percent_of_the_mean_size": 11.5, "mean_absolute_difference_in_changes_between_members_as_percent_of_their_mean_size": 32.8}}}]}